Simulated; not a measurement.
{"material": "amorphous Si₆₃Y₃₇ oxide", "family": "silicate, aluminate and oxynitride glasses", "design": {"Al": 0, "Mg": 0, "Sr": 0, "La": 0, "Y": 37, "Sc": 0, "Ta": 0, "Ti": 0, "nitrogen": 0}, "nominal_atomic_percent": {"Si": 22.38, "Y": 13.14, "O": 64.48}, "method": "One small cell of this glass, which a learned potential quenched from the melt. r²SCAN in the DFT code relaxed the atoms without spin, in a cell whose volume the potential had set, and HSE06 was run on the result. A gap lies between a cell's highest filled and lowest empty levels at Γ, so tail and defect states count. The formation energy is from the elements' crystals and O₂ and N₂ molecules, with no correction. The quench is many orders of magnitude faster than any real melt's, and the glass has no hydrogen or pores, so a deposited film may be denser or lighter. This composition may crystallise or unmix when it is really melted.", "check_against_measurements": "None of these values has been checked against measurements.", "atoms_in_the_cell": {"O": 49, "Si": 17, "Y": 10}, "shows_crystalline_order": false, "formation_energy_ev_per_atom": -3.202, "r2scan_gap_ev": 4.466, "hse06_gap_ev": 5.572, "relaxation": {"converged": true, "steps": 6, "energy_change_ev": -0.105, "largest_force_left_ev_per_angstrom": 0.053}, "structure_from_the_learned_potential": {"cubic_cell_side_angstrom": 10.193, "positions_angstrom": {"O": [[7.366, 0.14, 9.391], [4.017, 8.279, 7.759], [9.75, 9.839, 1.622], [1.093, 8.44, 8.05], [0.645, 3.38, 7.883], [1.132, 8.721, 3.627], [8.638, 7.927, 9.393], [8.377, 3.952, 6.794], [6.196, 9.565, 7.154], [7.802, 7.316, 1.555], [6.336, 2.022, 7.82], [10.117, 5.932, 7.698], [5.305, 3.616, 5.759], [2.089, 6.5, 6.423], [5.967, 6.654, 3.441], [8.333, 6.272, 4.141], [0.631, 0.861, 8.714], [1.982, 0.395, 1.982], [8.361, 3.51, 1.638], [0.2, 3.007, 0.236], [0.45, 4.599, 5.525], [6.453, 3.428, 3.558], [2.01, 10.108, 5.838], [6.6, 6.172, 9.691], [1.6, 5.4, 1.451], [2.839, 4.013, 5.93], [3.529, 1.908, 6.902], [3.567, 3.651, 1.843], [5.129, 9.62, 1.887], [8.21, 3.112, 9.168], [5.894, 6.851, 6.712], [4.076, 2.013, 3.89], [4.361, 4.415, 8.103], [4.683, 0.453, 9.211], [6.157, 1.94, 1.291], [2.568, 2.122, 9.61], [2.115, 6.352, 9.185], [4.641, 8.592, 5.101], [9.666, 9.098, 5.852], [3.807, 6.867, 0.877], [0.208, 0.892, 4.362], [2.517, 5.492, 3.857], [6.321, 1.282, 5.074], [8.086, 1.378, 2.881], [9.071, 5.446, 0.073], [8.644, 1.31, 6.998], [7.547, 8.839, 3.517], [1.477, 8.022, 1.097], [1.368, 3.249, 3.195]], "Si": [[7.164, 2.616, 2.313], [1.957, 5.26, 5.375], [8.963, 3.866, 0.161], [7.497, 7.242, 3.177], [1.012, 9.254, 2.035], [1.069, 2.364, 9.133], [4.075, 3.43, 6.912], [8.005, 6.717, 0.004], [2.347, 4.4, 2.527], [0.737, 9.606, 4.977], [2.227, 6.65, 0.633], [7.877, 2.549, 7.669], [1.283, 6.874, 7.837], [5.172, 8.337, 6.583], [9.97, 4.466, 7.013], [6.088, 0.478, 8.432], [5.457, 2.47, 4.538]], "Y": [[0.054, 1.78, 2.252], [3.95, 1.534, 1.156], [2.234, 1.968, 4.958], [4.685, 6.374, 8.882], [6.723, 5.425, 5.266], [8.099, 0.265, 4.922], [4.341, 8.056, 3.008], [7.233, 9.842, 1.387], [9.311, 9.538, 8.172], [2.765, 0.015, 8.024]]}}, "structure_relaxed_by_dft": {"cubic_cell_side_angstrom": 10.193, "positions_angstrom": {"O": [[7.376, 0.134, 9.364], [4.034, 8.266, 7.784], [9.741, 9.873, 1.647], [1.102, 8.423, 8.022], [0.624, 3.366, 7.891], [1.139, 8.743, 3.613], [8.72, 7.915, 9.429], [8.373, 3.941, 6.805], [6.198, 9.564, 7.146], [7.845, 7.299, 1.582], [6.335, 2.031, 7.816], [10.109, 5.92, 7.701], [5.267, 3.623, 5.721], [2.109, 6.449, 6.463], [5.992, 6.677, 3.455], [8.347, 6.289, 4.189], [0.638, 0.839, 8.724], [1.971, 0.433, 1.944], [8.357, 3.498, 1.635], [0.201, 2.989, 0.239], [0.438, 4.604, 5.533], [6.43, 3.428, 3.527], [2.0, 10.086, 5.838], [6.612, 6.244, 9.705], [1.579, 5.439, 1.492], [2.808, 3.967, 5.938], [3.556, 1.874, 6.87], [3.566, 3.716, 1.814], [5.149, 9.625, 1.878], [8.212, 3.082, 9.169], [5.901, 6.865, 6.692], [4.083, 1.996, 3.828], [4.349, 4.389, 8.097], [4.683, 0.447, 9.191], [6.161, 1.947, 1.261], [2.575, 2.15, 9.587], [2.103, 6.348, 9.206], [4.612, 8.616, 5.117], [9.659, 9.079, 5.843], [3.784, 6.89, 0.898], [0.201, 0.881, 4.346], [2.522, 5.486, 3.885], [6.304, 1.295, 5.076], [8.055, 1.38, 2.886], [9.071, 5.42, 0.07], [8.659, 1.3, 6.991], [7.549, 8.842, 3.515], [1.459, 8.058, 1.076], [1.392, 3.247, 3.196]], "Si": [[7.146, 2.614, 2.3], [1.955, 5.237, 5.391], [8.964, 3.843, 0.16], [7.531, 7.248, 3.197], [1.006, 9.286, 2.028], [1.067, 2.345, 9.132], [4.07, 3.413, 6.902], [8.042, 6.723, 0.025], [2.344, 4.419, 2.535], [0.722, 9.6, 4.976], [2.211, 6.673, 0.649], [7.879, 2.525, 7.671], [1.279, 6.853, 7.854], [5.163, 8.339, 6.589], [9.96, 4.454, 7.014], [6.095, 0.479, 8.417], [5.448, 2.471, 4.52]], "Y": [[0.031, 1.79, 2.273], [3.956, 1.588, 1.151], [2.258, 1.934, 4.945], [4.681, 6.355, 8.925], [6.696, 5.457, 5.25], [8.079, 0.263, 4.921], [4.366, 8.081, 3.023], [7.242, 9.843, 1.392], [9.307, 9.524, 8.152], [2.778, 10.19, 8.019]]}}, "run_times": ["a learned potential's quench at 7 K/ps in LAMMPS, 4 melts to a run, 4 runs (397 atoms): 2,724 to 2,764 s each on 4 vCPUs (Intel Xeon).", "a learned potential's quench of 6 small cells in LAMMPS (79 atoms): 197 s on 4 vCPUs (Intel Xeon).", "r²SCAN relaxation, 6 runs (76 to 79 atoms): 26 to 135 s each on 16 vCPUs (AMD EPYC, Intel Xeon).", "r²SCAN single point, 6 runs (76 to 79 atoms): 5 to 14 s each on 16 vCPUs (AMD EPYC, Intel Xeon).", "HSE06 single point, 6 runs (76 to 79 atoms): 13 to 29 s each on 16 vCPUs (AMD EPYC, Intel Xeon)."]}